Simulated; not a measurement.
{"material": "Fm-3m HgF₂(110) on Pnma SrTa₂O₆(100)", "family": "junctions of semiconductors and insulators", "design": {"substrate": "SrTa2O6", "film": "HgF2", "fit": 1}, "method": "One abrupt interface between two stoichiometric slabs in vacuum, at 0 K, with the film strained to the substrate. Indices are on the axes of each space group's standard setting. Each crystal was relaxed beforehand in r²SCAN+rVV10 in VASP. The learned potential PET-MAD ranked its faces and endings, and with D3 chose the arrangement, and but for magnetic metals and some other magnets set the film's thinning and inner displacements and each slab's far face, which DFT holds as they are. r²SCAN+rVV10 in our DFT code (PAW, 480 eV, dipole correction) relaxed up to 6 Å on each side of the interface, and the same atoms of each slab alone, for up to three pairs of endings. The values are those of the pair with the highest work of separation less the cost of its two cuts, which is the potential's less what the bare slabs gain in DFT. Band edges are those of the unstrained bulk crystals in HSE06, plus any spin–orbit shift from r²SCAN in VASP, lined up by the atoms' potentials in each slab's middle, and followed to the interface along any field there.", "check_against_measurements": {"summary": "The valence offsets were compared with published measurements on 103 pairs, whatever face was measured, and the conduction offsets on 40, many of them derived from measured gaps. They were 0.91 and 0.93 eV off (root mean square). Half of the valence offsets were within 0.38 eV, but 19 missed by over 1 eV, and the worst by 3.9 eV. Sorted afterwards, those with a face that is said to be made neutral by a partly filled plane, or with a warning of a field, did no better than predicting no change, and those with a gap of over 6 eV were about 1.2 eV off. The work and the dipole are unchecked. About a fifth of the library was added after this comparison: most of its magnets, ordered alloys and semimetals, every crystal of over 24 atoms, and those with Pr, Nd or a noble gas.", "properties": {"valence offset": {"bar": "missed, with a mean error in a change of 0.92 eV, against a bar of 0.35 and 1.76 for predicting no change", "least_change_taken_as_resolved": "0.95 eV"}, "conduction offset": {"bar": "missed, with a mean error in a change of 0.70 eV, against a bar of 0.35 and 1.42 for predicting no change", "least_change_taken_as_resolved": "0.95 eV"}}}, "known_limit": "Our DFT code often warns that a k-mesh, which is shifted off Γ, lacks the crystal's symmetry. For 107 bulk crystals with that warning, the HSE06 gaps were within 0.1 eV of VASP's. Its effect on the slabs is untested.", "warnings": ["Only those faces of SrTa₂O₆ that have small cells were tried, so it may have one of lower energy.", "Nothing tests how far the two crystals would react in time, or whether this interface could be grown. Other faces, endings or oxygen contents can give very different values."], "caution": "Some of these results are doubtful; see the notes after them.", "substrate": {"formula": "SrTa2O6", "space_group": "Pnma", "lattice_lengths_A": [11.004, 7.622, 5.608], "face": "(100)", "cells_in_the_ending": 1, "outer_planes_before_relaxing": "SrO₂, Ta₂O₂ at 1.3 Å, O₂ at 2.1 Å, O₂ at 2.9 Å", "on_the_relaxed_bare_face": "each element's outermost atom lies at a depth of 0.0 Å for O, 0.4 Å for Sr and 1.6 Å for Ta", "hse06_gap_eV": 4.8, "r2scan_rvv10_gap_without_spin_orbit_coupling_eV": 3.81, "spin_orbit_coupling_included": true, "bare_ionisation_energy_eV": 7.84, "bare_electron_affinity_eV": 3.03}, "film": {"formula": "HgF2", "space_group": "Fm-3m", "lattice_lengths_A": [5.54, 5.54, 5.54], "face": "(110)", "cells_in_the_ending": 1, "outer_planes_before_relaxing": "HgF₂, HgF₂ at 2.0 Å", "on_the_relaxed_bare_face": "each element's outermost atom lies at a depth of 0.0 Å for F and 0.1 Å for Hg", "note": "The lattice lengths are the unstrained crystal's, and the bare levels the strained film's.", "hse06_gap_eV": 2.48, "r2scan_rvv10_gap_without_spin_orbit_coupling_eV": 1.44, "spin_orbit_coupling_included": true, "bare_ionisation_energy_eV": 8.34, "bare_electron_affinity_eV": 5.85}, "fit": "2 cells of HgF₂(110) on 1 of SrTa₂O₆(100), with [001] along [001], in 42.7 Å² and 144 atoms; the film is strained by +1.2% and −2.7% in the plane and +1.7% along its normal", "values": {"valence_offset_eV": -1.11, "conduction_offset_eV": -3.43, "work_of_separation_J_per_m2": 1.54, "shortest_distance_across_A": 1.97, "interface_dipole_eV": -0.61, "alignment": "staggered (type II), with the lower conduction edge in HgF₂ and the higher valence edge in SrTa₂O₆"}, "standard_errors": {}, "definitions": {"valence_offset_eV": "The film's valence edge less the substrate's.", "conduction_offset_eV": "The film's conduction edge less the substrate's.", "work_of_separation_J_per_m2": "The energy to part the interface into two relaxed slabs, with the film still strained.", "shortest_distance_across_A": "The shortest distance between an atom of the substrate and one of the film.", "interface_dipole_eV": "How far joining raises the film's levels against the substrate's, from where a common vacuum level puts them."}, "search": ["the learned potential PET-MAD, with D3's dispersion, relaxed 32 placings, and has a work of separation of 1.69 J/m² for this one", "SrTa₂O₆ ends, before relaxing and in one cell of its face, in SrO₂, Ta₂O₂ at 1.3 Å, O₂ at 2.1 Å, O₂ at 2.9 Å", "HgF₂ ends, before relaxing and in one cell of its face, in HgF₂, HgF₂ at 2.0 Å"], "other_endings": [], "bonding": "shortest distance across 1.97 Å (Hg–O, the film's atom first); contacts within 1.17 times their covalent radii and 0.7 Å of both atoms' shortest: Hg–O 4.7 per nm² at 1.97–2.03 Å, F–Ta 4.7 per nm² at 2.07–2.11 Å, F–Sr 7.0 per nm² at 2.41–2.47 Å", "structure": {"cell_A": [[5.608, 0.0, 0.0], [0.0, 7.622, 0.0], [0.0, 0.0, 60.48]], "symbols": "O O Sr O Ta Ta O O O O O O Ta Ta O Sr O O O O Sr O Ta Ta O O O O O O Ta Ta O Sr O O O O Sr O Ta Ta O O O O O O Ta Ta O Sr O O O O Sr O Ta Ta O O O O O O Ta Ta O Sr O O Hg F F Hg F F Hg F F Hg F F Hg F F Hg F F Hg F F Hg F F Hg F F Hg F F Hg F F Hg F F Hg F F Hg F F Hg F F Hg F F Hg F F Hg F F Hg F F Hg F F Hg F F Hg F F Hg F F Hg F F", "substrate_atoms": 72, "positions_from_the_learned_potential_A": [[3.25, 0.17, 7.42], [3.26, 3.65, 7.42], [4.84, 1.91, 7.81], [1.99, 5.72, 8.87], [2.43, 7.59, 9.01], [2.44, 3.85, 9.01], [2.75, 1.91, 9.38], [0.53, 3.45, 9.39], [0.52, 0.36, 9.39], [3.59, 4.26, 10.49], [3.59, 7.18, 10.49], [0.25, 5.72, 11.14], [5.37, 0.01, 11.15], [5.37, 3.79, 11.15], [4.87, 1.91, 11.32], [2.58, 5.72, 12.35], [1.22, 0.27, 12.45], [1.22, 3.55, 12.45], [4.38, 7.36, 12.99], [4.38, 4.08, 12.99], [3.02, 1.91, 13.16], [0.79, 5.72, 14.15], [0.21, 7.59, 14.29], [0.21, 3.84, 14.29], [5.43, 1.91, 14.34], [2.02, 3.43, 15.06], [2.02, 0.38, 15.06], [4.83, 4.19, 15.88], [4.83, 7.24, 15.88], [2.62, 5.72, 16.61], [3.02, 0.03, 16.66], [3.02, 3.78, 16.66], [3.59, 1.91, 16.79], [0.21, 5.72, 17.79], [1.58, 0.26, 17.96], [1.58, 3.55, 17.96], [4.03, 7.36, 18.49], [4.03, 4.08, 18.49], [5.39, 1.91, 18.66], [2.01, 5.72, 19.65], [2.59, 7.59, 19.79], [2.59, 3.84, 19.79], [2.99, 1.91, 19.84], [0.78, 3.43, 20.56], [0.78, 0.38, 20.56], [3.59, 4.19, 21.38], [3.59, 7.24, 21.38], [0.18, 5.72, 22.11], [5.4, 0.03, 22.16], [5.4, 3.78, 22.16], [4.82, 1.91, 22.3], [2.59, 5.72, 23.29], [1.22, 0.26, 23.46], [1.22, 3.55, 23.46], [4.36, 7.37, 23.95], [4.37, 4.06, 23.95], [3.0, 1.9, 24.25], [0.76, 5.72, 25.12], [0.17, 7.58, 25.31], [0.18, 3.83, 25.3], [5.42, 1.9, 25.29], [1.97, 3.47, 26.09], [1.94, 0.35, 26.15], [4.74, 4.19, 26.82], [4.72, 7.24, 26.81], [2.63, 5.72, 27.69], [2.97, 0.08, 27.74], [2.96, 3.79, 27.71], [3.48, 1.91, 27.81], [0.16, 5.68, 28.68], [1.6, 0.16, 29.09], [1.5, 3.59, 28.96], [5.03, 5.55, 52.93], [0.76, 3.31, 53.05], [3.68, 3.99, 53.06], [2.23, 3.65, 50.99], [3.59, 5.71, 50.91], [0.86, 5.4, 50.91], [5.03, 5.55, 48.92], [0.81, 3.59, 48.93], [3.63, 3.71, 48.92], [2.22, 3.65, 46.94], [3.63, 5.55, 46.94], [0.82, 5.55, 46.94], [5.03, 5.55, 44.95], [0.82, 3.65, 44.95], [3.63, 3.65, 44.95], [2.22, 3.65, 42.96], [3.63, 5.55, 42.96], [0.82, 5.55, 42.96], [5.03, 5.55, 40.96], [0.82, 3.65, 40.96], [3.63, 3.65, 40.96], [2.22, 3.65, 38.97], [3.63, 5.55, 38.97], [0.82, 5.55, 38.97], [5.03, 5.55, 36.98], [0.82, 3.65, 36.98], [3.63, 3.65, 36.98], [2.19, 3.67, 34.98], [3.66, 5.53, 35.02], [0.83, 5.66, 34.92], [5.05, 5.59, 33.02], [0.85, 3.66, 33.06], [3.67, 3.82, 32.79], [1.9, 2.97, 30.82], [4.06, 4.1, 29.4], [0.54, 5.39, 31.03], [5.03, 1.74, 52.93], [0.76, 7.12, 53.05], [3.68, 0.18, 53.06], [2.23, 7.46, 50.99], [3.59, 1.9, 50.91], [0.86, 1.59, 50.91], [5.03, 1.74, 48.92], [0.81, 7.4, 48.93], [3.63, 7.52, 48.92], [2.22, 7.46, 46.94], [3.63, 1.74, 46.94], [0.82, 1.74, 46.94], [5.03, 1.74, 44.95], [0.82, 7.46, 44.95], [3.63, 7.46, 44.95], [2.22, 7.46, 42.96], [3.63, 1.74, 42.96], [0.82, 1.74, 42.96], [5.03, 1.74, 40.96], [0.82, 7.46, 40.96], [3.63, 7.46, 40.96], [2.22, 7.46, 38.97], [3.63, 1.74, 38.97], [0.82, 1.74, 38.97], [5.03, 1.74, 36.98], [0.82, 7.46, 36.98], [3.63, 7.46, 36.98], [2.23, 7.47, 35.06], [3.57, 1.74, 34.97], [0.79, 1.68, 34.96], [4.87, 1.99, 33.05], [0.05, 0.1, 32.51], [2.86, 6.65, 32.85], [2.13, 7.23, 30.99], [4.18, 7.34, 29.38], [2.47, 1.65, 32.3]], "relaxed_positions_A": [[3.25, 0.17, 7.42], [3.26, 3.65, 7.42], [4.84, 1.91, 7.81], [1.99, 5.72, 8.87], [2.43, 7.59, 9.01], [2.44, 3.85, 9.01], [2.75, 1.91, 9.38], [0.53, 3.45, 9.39], [0.52, 0.36, 9.39], [3.59, 4.26, 10.49], [3.59, 7.18, 10.49], [0.25, 5.72, 11.14], [5.37, 0.01, 11.15], [5.37, 3.79, 11.15], [4.87, 1.91, 11.32], [2.58, 5.72, 12.35], [1.22, 0.27, 12.45], [1.22, 3.55, 12.45], [4.38, 7.36, 12.99], [4.38, 4.08, 12.99], [3.02, 1.91, 13.16], [0.79, 5.72, 14.15], [0.21, 7.59, 14.29], [0.21, 3.84, 14.29], [5.43, 1.91, 14.34], [2.02, 3.43, 15.06], [2.02, 0.38, 15.06], [4.83, 4.19, 15.88], [4.83, 7.24, 15.88], [2.62, 5.72, 16.61], [3.02, 0.03, 16.66], [3.02, 3.78, 16.66], [3.59, 1.91, 16.79], [0.21, 5.72, 17.79], [1.58, 0.26, 17.96], [1.58, 3.55, 17.96], [4.03, 7.36, 18.49], [4.03, 4.08, 18.49], [5.39, 1.91, 18.66], [2.01, 5.72, 19.65], [2.59, 7.59, 19.79], [2.59, 3.84, 19.79], [2.99, 1.91, 19.84], [0.78, 3.43, 20.56], [0.78, 0.38, 20.56], [3.59, 4.19, 21.38], [3.59, 7.24, 21.38], [0.18, 5.72, 22.11], [5.4, 0.03, 22.16], [5.4, 3.78, 22.16], [4.82, 1.91, 22.3], [2.59, 5.72, 23.29], [1.22, 0.26, 23.46], [1.22, 3.55, 23.46], [4.38, 7.36, 23.98], [4.38, 4.08, 23.98], [3.02, 1.91, 24.17], [0.77, 5.72, 25.17], [0.2, 7.59, 25.29], [0.21, 3.83, 25.28], [5.42, 1.91, 25.32], [2.02, 3.47, 26.06], [1.99, 0.39, 26.13], [4.78, 4.19, 26.84], [4.76, 7.25, 26.84], [2.64, 5.73, 27.65], [3.02, 0.1, 27.7], [3.0, 3.81, 27.66], [3.49, 1.93, 27.86], [0.18, 5.69, 28.64], [1.65, 0.17, 29.09], [1.49, 3.59, 28.89], [5.03, 5.55, 52.84], [0.76, 3.31, 52.96], [3.69, 3.98, 52.96], [2.23, 3.64, 50.9], [3.59, 5.7, 50.82], [0.87, 5.39, 50.82], [5.03, 5.55, 48.83], [0.81, 3.58, 48.83], [3.63, 3.7, 48.83], [2.23, 3.64, 46.85], [3.63, 5.55, 46.85], [0.82, 5.55, 46.85], [5.03, 5.55, 44.85], [0.82, 3.64, 44.85], [3.63, 3.64, 44.85], [2.23, 3.64, 42.86], [3.63, 5.55, 42.86], [0.82, 5.55, 42.86], [5.03, 5.55, 40.87], [0.82, 3.64, 40.87], [3.63, 3.64, 40.87], [2.23, 3.64, 38.88], [3.63, 5.55, 38.88], [0.82, 5.55, 38.88], [5.03, 5.55, 36.89], [0.82, 3.64, 36.89], [3.63, 3.64, 36.89], [2.25, 3.65, 34.86], [3.74, 5.52, 34.96], [0.91, 5.64, 34.88], [5.1, 5.51, 32.96], [0.9, 3.62, 33.01], [3.72, 3.71, 32.85], [1.93, 2.78, 30.63], [4.02, 4.15, 29.43], [0.54, 5.39, 31.03], [5.03, 1.73, 52.84], [0.76, 7.12, 52.96], [3.69, 0.17, 52.96], [2.23, 7.45, 50.9], [3.59, 1.89, 50.82], [0.87, 1.58, 50.82], [5.03, 1.73, 48.83], [0.81, 7.39, 48.83], [3.63, 7.51, 48.83], [2.23, 7.45, 46.85], [3.63, 1.74, 46.85], [0.82, 1.74, 46.85], [5.03, 1.74, 44.85], [0.82, 7.45, 44.85], [3.63, 7.45, 44.85], [2.23, 7.45, 42.86], [3.63, 1.74, 42.86], [0.82, 1.74, 42.86], [5.03, 1.74, 40.87], [0.82, 7.45, 40.87], [3.63, 7.45, 40.87], [2.23, 7.45, 38.88], [3.63, 1.74, 38.88], [0.82, 1.74, 38.88], [5.03, 1.74, 36.89], [0.82, 7.45, 36.89], [3.63, 7.45, 36.89], [2.22, 7.48, 34.91], [3.59, 1.67, 34.89], [0.79, 1.71, 34.94], [4.92, 1.92, 32.93], [0.23, 0.05, 32.71], [2.95, 6.58, 32.78], [2.23, 7.14, 30.93], [4.2, 7.34, 29.4], [2.48, 1.62, 32.2]], "largest_force_eV_per_A": 0.166}, "notes_on_the_results": {"warnings": ["The slab of SrTa₂O₆ carries a field, by which its levels are put 0.15 eV higher at the interface than in its middle. The values are less sure for that.", "The joined cell has rearranged, moving an atom of F in HgF₂ by 2.6 Å, and another search could end elsewhere.", "The crystals have begun to react or mix, and the values include that. These atoms have lost at least half of their shortest bonds to their own crystal, and are bonded to the other: 2 F of HgF₂ (from Hg to Ta)."]}, "run_times": ["structure search with the learned potential PET-MAD and D3 (144 atoms): 503 s on 16 vCPUs (Intel Xeon).", "r²SCAN+rVV10 potentials and edges of a bulk crystal in our DFT code, 2 runs (3 to 36 atoms): 5 to 10 s each on 16 vCPUs (AMD EPYC).", "HSE06 band edges of a bulk crystal in our DFT code (36 atoms): 20 s on 60 vCPUs (AMD EPYC).", "HSE06 band edges of a bulk crystal in our DFT code (3 atoms): 7 s on 16 vCPUs (AMD EPYC).", "r²SCAN+rVV10 relaxation of a slab in our DFT code, 3 runs (72 to 144 atoms): 71 to 613 s each on 16 vCPUs (Intel Xeon).", "r²SCAN+rVV10 single point of a slab in our DFT code, 3 runs (72 to 144 atoms): 126 to 423 s each on 16 vCPUs (Intel Xeon)."]}